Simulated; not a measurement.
{"subject": "Diffusion of Al along the (11-23)[1-100] symmetric tilt boundary of Ru (hcp)", "series": ["Solutes and the host's own atoms diffusing along the (11-23)[1-100] symmetric tilt boundary of Ru (hcp), in which the moving element changes", "Diffusion of Al along grain boundaries of Ru (hcp), in which the boundary changes", "Diffusion of Al along the (11-23)[1-100] symmetric tilt boundary of metals, in which the host changes"], "method": "Plane-wave PAW r²SCAN, at a cutoff of 450 eV, with no spin–orbit coupling, zero-point energy, tunnelling or entropy. The periodic cell has 156 sites and one defect, 9.2 Å from its images. Its size is fixed, as are the atoms at its second boundary, 13.0 Å away. The perfect crystal's cell has 96 sites, and meshes that are about as dense. A learned potential proposed the defect's forms and the hops between them, some of several atoms at once, within about 4.5 Å of the boundary. An optimiser of ours then relaxed on r²SCAN's forces the forms that might be lowest, and the forms and saddles of the lowest routes, aiming at 0.03 eV/Å, on 4 k-points and with a Gaussian smearing of 0.25 eV. Those runs had no spin. It passed by those of the host's hops that the potential, corrected by the case's DFT results, put about 0.3 eV or more under their route's top. For some lesser hop it found only a path that stays under the route's top, and no saddle. Hops in which atoms pass from site to site in a ring round the cell were left out. Each relaxed hop was traced from end to end, in steps that move no atom by more than about 1 Å, so a short one may have no points but its ends and its top. No frequencies were calculated. Each energy is a single point on 25 k-points, with a search for lower electronic states, extrapolated from a smearing of 0.15 eV. There the program solves a few k-points and interpolates to the rest, and the search's trials take a coarser mesh. The other methods are such single points on r²SCAN's deciding structures, on 25 k-points, scaled to their own volume of Ru: PBEsol (360 eV, lengths × 0.9954) and RPBE (360 eV, lengths × 1.0116). Lengths, charges and moments are r²SCAN's. A route is a chain of hops that carries Al on without end, at least partly along the named direction, and its migration barrier is its highest point over that defect's lowest form. A guest and its vacancy or extra atom travel together, within about half the cell's width, so routes on which they part are left out. Each activation energy counts from the lowest state in its own cell, so where the boundary binds the mover it can have a higher one than the crystal and still carry more. An activation energy adds the cost of forming that defect from the lowest state of Al in the same cell, with the host's atoms taken from or given to the perfect crystal.", "known_errors": "In random cases without a gap, a second search, twice as hard and on another potential, changed the easiest direction's value by 0.03 eV on average (2% of the mean value), and by over 0.1 eV in 4 of 32, and the other direction's by 0.02 eV on average (1% of the mean value), and by over 0.1 eV in 3 of 32. In tests, mostly of metals' grain boundaries, a new search in a cell of about twice the area changed the easiest direction's value by 0.15 eV on average (8% of the mean value), and by over 0.1 eV in 7 of 12, and the other direction's by 0.13 eV on average (6% of the mean value), and by over 0.1 eV in 3 of 11. One ordered boundary or interface at 0 K isn't a real one, which is more disordered and has many routes.", "lab_check": "This sort missed its lab check, of activation energies in metals. Differences between guests in one metal were off by 0.41 eV, or 148% of their measured size. Differences between metals' self-diffusion were off by 0.50 eV, or 54% of their measured size. Most guests' measurements are of the triple product, which includes segregation, and were compared with the route's top over the guest in the perfect crystal. The median of three of our higher-energy boundaries stood for a polycrystal. Each was taken in its easiest direction, though a real polycrystal needs the harder ones too.", "clean_boundary": {"method": "r²SCAN", "crystal": "hcp", "disorientation_deg": 87.18, "energy_J_m2": 1.886, "excess_volume_A": 0.29, "work_of_separation_J_m2": 5.13, "roomiest_hole_radius_A": 2.09, "roomiest_hole_radius_in_the_bulk_A": 1.89, "repeat_in_coincidence_cells": 1, "found_by": "A search of 1,621 trials on interatomic potentials, ranked by the learned PET-MAD, varied the grains' slide, the boundary's number of atoms and its repeat, at the crystal's composition. r²SCAN relaxed the lowest candidates, and this is the lowest of those that ended soundly, or the simplest that ties with it."}, "in_the_perfect_crystal": [{"defect": "Al on a site", "searched": {"PET-MAD": {"starts": 5, "forms": 1}, "r²SCAN": {"forms": 1}}, "forms": [{"form": "A", "Al": {"neighbours_A": {"Ru": [2.66, 2.66, 2.67, 2.67, 2.67, 2.67, 2.72, 2.72, 2.72, 2.72, 2.72, 2.72]}, "next_atom_beyond_those_A": 3.78, "Voronoi_volume_A3": 13.8, "from_the_nearest_Ru_site_A": 0.0, "Bader_charge_e": 2.05}, "over_the_lowest_form_eV": {"r²SCAN": 0.0}}], "lowest_form_over_the_lowest_state_of_Al_here_eV": {"r²SCAN": 0.0, "PBEsol": 0.0, "RPBE": 0.0}}, {"defect": "Al in place of Ru, with one Ru vacancy", "searched": {"PET-MAD": {"starts": 40, "forms": 11, "paths": 29}, "r²SCAN": {"forms": 8, "paths": 3, "further_tops_looked_at": 2}}, "forms": [{"form": "A", "Al": {"neighbours_A": {"Ru": [2.63, 2.63, 2.67, 2.67, 2.69, 2.71, 2.71, 2.71, 2.71, 2.75, 2.76]}, "next_atom_beyond_those_A": 3.73, "Voronoi_volume_A3": 15.0, "from_the_nearest_Ru_site_A": 0.06, "Bader_charge_e": 1.97}, "emptiest_Ru_site_before_it_was_emptied": {"neighbours_A": {"Ru": [2.64, 2.64, 2.64, 2.64, 2.64, 2.64, 2.7, 2.7, 2.7, 2.7, 2.7, 2.7]}, "next_atom_beyond_those_A": 3.78, "Voronoi_volume_A3": 13.5}, "nearest_atom_to_that_site_now_A": 2.58, "Al_to_that_A": 2.58, "over_the_lowest_form_eV": {"r²SCAN": 0.0}}, {"form": "B", "Al": {"neighbours_A": {"Ru": [2.65, 2.65, 2.65, 2.65, 2.68, 2.68, 2.68, 2.73, 2.73, 2.75, 2.79]}, "next_atom_beyond_those_A": 3.73, "Voronoi_volume_A3": 15.0, "from_the_nearest_Ru_site_A": 0.04, "Bader_charge_e": 1.96}, "emptiest_Ru_site_before_it_was_emptied": {"neighbours_A": {"Ru": [2.64, 2.64, 2.64, 2.64, 2.64, 2.64, 2.7, 2.7, 2.7, 2.7, 2.7, 2.7]}, "next_atom_beyond_those_A": 3.78, "Voronoi_volume_A3": 13.5}, "nearest_atom_to_that_site_now_A": 2.61, "Al_to_that_A": 2.66, "over_the_lowest_form_eV": {"r²SCAN": 0.08}}], "lowest_form_over_the_lowest_state_of_Al_here_eV": {"r²SCAN": 2.63, "PBEsol": 2.81, "RPBE": 2.46}, "main_hops": [{"hop": 1, "between_forms": ["B", "B"], "atoms_that_move_A": [["Al", 2.62]], "Al_at_the_top": {"neighbours_A": {"Ru": [2.37, 2.44, 2.44, 2.53, 2.86, 2.86, 2.86, 2.86]}, "next_atom_beyond_those_A": 3.48, "Voronoi_volume_A3": 16.9, "Bader_charge_e": 2.01}, "top_over_its_two_ends_eV": {"r²SCAN": [0.86, 0.86]}, "top_over_the_lowest_form_eV": {"r²SCAN": 0.94}}, {"hop": 2, "between_forms": ["B", "B"], "atoms_that_move_A": [["Ru", 2.73]], "Ru_at_the_top": {"neighbours_A": {"Al": [2.4], "Ru": [2.45, 2.45, 2.56, 2.8, 2.8, 2.8, 2.81]}, "next_atom_beyond_those_A": 3.44, "Voronoi_volume_A3": 16.8, "Bader_charge_e": -0.35}, "top_over_its_two_ends_eV": {"r²SCAN": [2.04, 2.04]}, "top_over_the_lowest_form_eV": {"r²SCAN": 2.12}}, {"hop": 3, "between_forms": ["A", "B"], "atoms_that_move_A": [["Ru", 2.63]], "Ru_at_the_top": {"neighbours_A": {"Ru": [2.42, 2.47, 2.47], "Al": [2.46]}, "next_atom_beyond_those_A": 2.91, "Voronoi_volume_A3": 17.3, "Bader_charge_e": -0.31}, "top_over_its_two_ends_eV": {"r²SCAN": [2.12, 2.04]}, "top_over_the_lowest_form_eV": {"r²SCAN": 2.12}}], "lowest_route_in_any_direction": {"hops_in_a_repeat": 5, "repeat_A": 2.7, "highest_hop": 3, "migration_barrier_eV": {"r²SCAN": 2.12, "PBEsol": 2.23, "RPBE": 1.97}}}, {"defect": "Al as an interstitial, or on a site beside an interstitial Ru atom", "not_calculated": "The learned potential put this defect's forms, and any routes that it found, over 1 eV above another's."}], "at_the_boundary": [{"defect": "Al on a site", "searched": {"PET-MAD": {"starts": 25, "forms": 9}, "r²SCAN": {"forms": 4}}, "forms": [{"form": "A", "Al": {"height_A": 0.0, "neighbours_A": {"Ru": [2.65, 2.65, 2.66, 2.67, 2.77, 2.77, 2.83, 2.83, 2.86, 2.87, 2.93, 2.93]}, "next_atom_beyond_those_A": 3.6, "Voronoi_volume_A3": 15.6, "from_the_nearest_Ru_site_A": 0.09, "Bader_charge_e": 1.85}, "over_the_lowest_form_eV": {"r²SCAN": 0.0}}, {"form": "B", "Al": {"height_A": 0.66, "neighbours_A": {"Ru": [2.51, 2.53, 2.54, 2.59, 2.66, 2.7, 2.73, 2.79, 2.82, 2.9]}, "next_atom_beyond_those_A": 3.34, "Voronoi_volume_A3": 14.8, "from_the_nearest_Ru_site_A": 0.12, "Bader_charge_e": 1.99}, "over_the_lowest_form_eV": {"r²SCAN": 0.09}}], "lowest_form_over_the_lowest_state_of_Al_here_eV": {"r²SCAN": 0.0, "PBEsol": 0.0, "RPBE": 0.0}}, {"defect": "Al in place of Ru, with one Ru vacancy", "searched": {"PET-MAD": {"starts": 292, "forms": 275, "paths": 668}, "r²SCAN": {"forms": 30, "paths": 20, "further_tops_looked_at": 21}}, "forms": [{"form": "A", "Al": {"height_A": 0.65, "neighbours_A": {"Ru": [2.49, 2.5, 2.53, 2.53, 2.68, 2.69, 2.73, 2.93, 2.95]}, "next_atom_beyond_those_A": 3.19, "Voronoi_volume_A3": 15.4, "from_the_nearest_Ru_site_A": 0.09, "Bader_charge_e": 1.92}, "emptiest_Ru_site_before_it_was_emptied": {"height_A": 0.58, "neighbours_A": {"Ru": [2.49, 2.52, 2.54, 2.63, 2.68, 2.68, 2.74, 2.74, 2.78, 2.94, 3.2, 3.23]}, "next_atom_beyond_those_A": 3.66, "Voronoi_volume_A3": 14.6}, "nearest_atom_to_that_site_now_A": 2.34, "Al_to_that_A": 2.72, "over_the_lowest_form_eV": {"r²SCAN": 0.0}}, {"form": "B", "Al": {"height_A": 0.67, "neighbours_A": {"Ru": [2.49, 2.51, 2.52, 2.57, 2.62, 2.7, 2.72, 2.78, 2.81, 2.94]}, "next_atom_beyond_those_A": 3.37, "Voronoi_volume_A3": 14.6, "from_the_nearest_Ru_site_A": 0.15, "Bader_charge_e": 2.02}, "emptiest_Ru_site_before_it_was_emptied": {"height_A": 0.58, "neighbours_A": {"Ru": [2.49, 2.52, 2.54, 2.63, 2.68, 2.68, 2.74, 2.74, 2.78, 2.94, 3.2, 3.23]}, "next_atom_beyond_those_A": 3.66, "Voronoi_volume_A3": 14.6}, "nearest_atom_to_that_site_now_A": 2.33, "Al_to_that_A": 4.71, "over_the_lowest_form_eV": {"r²SCAN": 0.02}}, {"form": "C", "Al": {"height_A": 0.01, "neighbours_A": {"Ru": [2.66, 2.67, 2.68, 2.69, 2.72, 2.76, 2.78, 2.81, 2.86, 2.88, 2.9, 2.91]}, "next_atom_beyond_those_A": 3.61, "Voronoi_volume_A3": 15.5, "from_the_nearest_Ru_site_A": 0.11, "Bader_charge_e": 1.86}, "emptiest_Ru_site_before_it_was_emptied": {"height_A": 0.58, "neighbours_A": {"Ru": [2.49, 2.52, 2.54, 2.63, 2.68, 2.68, 2.74, 2.74, 2.78, 2.94, 3.2, 3.23]}, "next_atom_beyond_those_A": 3.66, "Voronoi_volume_A3": 14.6}, "nearest_atom_to_that_site_now_A": 2.37, "Al_to_that_A": 4.43, "over_the_lowest_form_eV": {"r²SCAN": 0.06}}, {"form": "D", "Al": {"height_A": 1.48, "neighbours_A": {"Ru": [2.58, 2.58, 2.68, 2.68, 2.7, 2.74, 2.77, 2.78, 2.79, 2.82]}, "next_atom_beyond_those_A": 3.59, "Voronoi_volume_A3": 16.5, "from_the_nearest_Ru_site_A": 0.21, "Bader_charge_e": 1.88}, "emptiest_Ru_site_before_it_was_emptied": {"height_A": 0.58, "neighbours_A": {"Ru": [2.49, 2.52, 2.54, 2.63, 2.68, 2.68, 2.74, 2.74, 2.78, 2.94, 3.2, 3.23]}, "next_atom_beyond_those_A": 3.66, "Voronoi_volume_A3": 14.6}, "nearest_atom_to_that_site_now_A": 2.28, "Al_to_that_A": 2.28, "over_the_lowest_form_eV": {"r²SCAN": 0.27}}, {"form": "E", "Al": {"height_A": 0.7, "neighbours_A": {"Ru": [2.58, 2.65, 2.68, 2.7, 2.77, 2.82, 2.94, 3.0, 3.01, 3.05]}, "next_atom_beyond_those_A": 3.47, "Voronoi_volume_A3": 17.9, "from_the_nearest_Ru_site_A": 0.51, "Bader_charge_e": 1.73}, "emptiest_Ru_site_before_it_was_emptied": {"height_A": 1.21, "neighbours_A": {"Ru": [2.43, 2.57, 2.57, 2.61, 2.62, 2.67, 2.68, 2.68, 2.73, 2.92, 3.23]}, "next_atom_beyond_those_A": 3.66, "Voronoi_volume_A3": 14.2}, "nearest_atom_to_that_site_now_A": 1.92, "Al_to_that_A": 1.92, "over_the_lowest_form_eV": {"r²SCAN": 0.28}}, {"form": "F", "Al": {"height_A": 0.5, "neighbours_A": {"Ru": [2.51, 2.65, 2.67, 2.71, 2.74, 2.78, 2.8, 2.81, 2.99, 3.04, 3.21]}, "next_atom_beyond_those_A": 3.66, "Voronoi_volume_A3": 17.2, "from_the_nearest_Ru_site_A": 0.26, "Bader_charge_e": 1.81}, "emptiest_Ru_site_before_it_was_emptied": {"height_A": 0.58, "neighbours_A": {"Ru": [2.49, 2.52, 2.54, 2.63, 2.68, 2.68, 2.74, 2.74, 2.78, 2.94, 3.2, 3.23]}, "next_atom_beyond_those_A": 3.66, "Voronoi_volume_A3": 14.6}, "nearest_atom_to_that_site_now_A": 2.29, "Al_to_that_A": 2.29, "over_the_lowest_form_eV": {"r²SCAN": 0.28}}, {"form": "G", "Al": {"height_A": 1.22, "neighbours_A": {"Ru": [2.44, 2.56, 2.6, 2.62, 2.63, 2.65, 2.68, 2.71, 2.74, 2.9]}, "next_atom_beyond_those_A": 3.63, "Voronoi_volume_A3": 14.5, "from_the_nearest_Ru_site_A": 0.08, "Bader_charge_e": 1.97}, "emptiest_Ru_site_before_it_was_emptied": {"height_A": 0.58, "neighbours_A": {"Ru": [2.49, 2.52, 2.54, 2.63, 2.68, 2.68, 2.74, 2.74, 2.78, 2.94, 3.2, 3.23]}, "next_atom_beyond_those_A": 3.66, "Voronoi_volume_A3": 14.6}, "nearest_atom_to_that_site_now_A": 2.33, "Al_to_that_A": 3.29, "over_the_lowest_form_eV": {"r²SCAN": 0.29}}, {"form": "H", "Al": {"height_A": 0.67, "neighbours_A": {"Ru": [2.51, 2.52, 2.54, 2.62, 2.64, 2.65, 2.7, 2.75, 2.8, 2.9]}, "next_atom_beyond_those_A": 3.29, "Voronoi_volume_A3": 14.6, "from_the_nearest_Ru_site_A": 0.12, "Bader_charge_e": 1.99}, "emptiest_Ru_site_before_it_was_emptied": {"height_A": 1.21, "neighbours_A": {"Ru": [2.43, 2.57, 2.57, 2.61, 2.62, 2.67, 2.68, 2.68, 2.73, 2.92, 3.23]}, "next_atom_beyond_those_A": 3.66, "Voronoi_volume_A3": 14.2}, "nearest_atom_to_that_site_now_A": 2.25, "Al_to_that_A": 3.34, "over_the_lowest_form_eV": {"r²SCAN": 0.37}}, {"form": "I", "Al": {"height_A": 0.37, "neighbours_A": {"Ru": [2.48, 2.6, 2.62, 2.68, 2.71, 2.83, 2.84, 2.96, 3.05, 3.12, 3.2]}, "next_atom_beyond_those_A": 3.68, "Voronoi_volume_A3": 17.2, "from_the_nearest_Ru_site_A": 0.24, "Bader_charge_e": 1.82}, "emptiest_Ru_site_before_it_was_emptied": {"height_A": 1.69, "neighbours_A": {"Ru": [2.49, 2.6, 2.63, 2.63, 2.63, 2.64, 2.66, 2.67, 2.67, 2.68, 2.94]}, "next_atom_beyond_those_A": 3.7, "Voronoi_volume_A3": 13.8}, "nearest_atom_to_that_site_now_A": 2.25, "Al_to_that_A": 2.25, "over_the_lowest_form_eV": {"r²SCAN": 0.57}}], "lowest_form_over_the_lowest_state_of_Al_here_eV": {"r²SCAN": 1.57, "PBEsol": 1.7, "RPBE": 1.46}, "main_hops": [{"hop": 1, "between_forms": ["F", "F"], "atoms_that_move_A": [["Al", 2.03]], "Al_at_the_top": {"height_A": 0.0, "neighbours_A": {"Ru": [2.51, 2.51, 2.63, 2.63, 2.67]}, "next_atom_beyond_those_A": 3.03, "Voronoi_volume_A3": 18.5, "Bader_charge_e": 1.85}, "top_over_its_two_ends_eV": {"r²SCAN": [0.31, 0.31]}, "top_over_the_lowest_form_eV": {"r²SCAN": 0.59}}, {"hop": 2, "between_forms": ["I", "D"], "atoms_that_move_A": [["Al", 2.04]], "Al_at_the_top": {"height_A": 0.4, "neighbours_A": {"Ru": [2.46, 2.49, 2.52]}, "next_atom_beyond_those_A": 2.83, "Voronoi_volume_A3": 18.5, "Bader_charge_e": 1.83}, "top_over_its_two_ends_eV": {"r²SCAN": [0.2, 0.49]}, "top_over_the_lowest_form_eV": {"r²SCAN": 0.77}}, {"hop": 3, "between_forms": ["A", "one that isn't listed"], "atoms_that_move_A": [["Ru", 2.0]], "Ru_at_the_top": {"height_A": 0.97, "neighbours_A": {"Ru": [2.44, 2.54, 2.62, 2.72, 2.85, 3.01], "Al": [2.64]}, "next_atom_beyond_those_A": 3.27, "Voronoi_volume_A3": 17.7, "Bader_charge_e": -0.12}, "top_over_the_lowest_form_eV": {"r²SCAN": 1.26}}, {"hop": 4, "between_forms": ["F", "H"], "atoms_that_move_A": [["Ru", 2.54]], "Ru_at_the_top": {"height_A": 0.87, "neighbours_A": {"Ru": [2.39, 2.47, 2.48, 2.74, 2.82], "Al": [2.58]}, "next_atom_beyond_those_A": 3.06, "Voronoi_volume_A3": 17.3, "Bader_charge_e": -0.27}, "top_over_its_two_ends_eV": {"r²SCAN": [1.03, 0.94]}, "top_over_the_lowest_form_eV": {"r²SCAN": 1.31}}, {"hop": 5, "between_forms": ["one that isn't listed", "one that isn't listed"], "atoms_that_move_A": [["Ru", 2.72]], "Ru_at_the_top": {"height_A": 1.24, "neighbours_A": {"Ru": [2.43, 2.48, 2.52, 2.53, 2.6, 2.72, 2.94]}, "next_atom_beyond_those_A": 3.18, "Voronoi_volume_A3": 16.2, "Bader_charge_e": 0.08}, "top_over_the_lowest_form_eV": {"r²SCAN": 1.35}}, {"hop": 6, "between_forms": ["one that isn't listed", "one that isn't listed"], "atoms_that_move_A": [["Ru", 2.1]], "Ru_at_the_top": {"height_A": 0.5, "neighbours_A": {"Ru": [2.48, 2.48, 2.51]}, "next_atom_beyond_those_A": 2.78, "Voronoi_volume_A3": 18.0, "Bader_charge_e": 0.01, "moment_muB": 0.84}, "top_over_the_lowest_form_eV": {"r²SCAN": 1.36}}, {"hop": 7, "between_forms": ["one that isn't listed", "one that isn't listed"], "atoms_that_move_A": [["Ru", 1.99]], "Ru_at_the_top": {"height_A": 0.94, "neighbours_A": {"Ru": [2.48, 2.51, 2.62, 2.63, 2.67, 2.87, 2.95]}, "next_atom_beyond_those_A": 3.19, "Voronoi_volume_A3": 17.5, "Bader_charge_e": 0.06, "moment_muB": 0.51}, "top_over_the_lowest_form_eV": {"r²SCAN": 1.42}}, {"hop": 8, "between_forms": ["E", "G"], "atoms_that_move_A": [["Ru", 2.55]], "Ru_at_the_top": {"height_A": 0.76, "neighbours_A": {"Ru": [2.43, 2.44, 2.51, 2.72, 2.87], "Al": [2.43]}, "next_atom_beyond_those_A": 3.18, "Voronoi_volume_A3": 17.0, "Bader_charge_e": -0.37}, "top_over_its_two_ends_eV": {"r²SCAN": [1.17, 1.15]}, "top_over_the_lowest_form_eV": {"r²SCAN": 1.45}}], "lowest_route_along_[1-100]": {"hops_in_a_repeat": 8, "repeat_A": {"[1-100]": 4.68, "[11-2-2]": 0.0}, "highest_hop": 4, "migration_barrier_eV": {"r²SCAN": 1.31, "PBEsol": 1.36, "RPBE": 1.21}}, "lowest_route_along_[11-2-2]": {"hops_in_a_repeat": 19, "repeat_A": {"[1-100]": 2.34, "[11-2-2]": 5.88}, "highest_hop": 8, "migration_barrier_eV": {"r²SCAN": 1.45, "PBEsol": 1.51, "RPBE": 1.35}}}, {"defect": "Al as an interstitial, or on a site beside an interstitial Ru atom", "searched": {"PET-MAD": {"starts": 166, "forms": 65, "paths": 1274}, "r²SCAN": {"forms": 26, "paths": 6, "further_tops_looked_at": 26}}, "forms": [{"form": "A", "Al": {"height_A": 0.27, "neighbours_A": {"Ru": [2.31, 2.32, 2.36, 2.42, 2.42, 2.5, 2.52, 2.59]}, "next_atom_beyond_those_A": 2.97, "Voronoi_volume_A3": 12.1, "from_the_nearest_Ru_site_A": 1.83, "Bader_charge_e": 2.12}, "host_atoms_well_off_their_sites": 1, "over_the_lowest_form_eV": {"r²SCAN": 0.0}}, {"form": "B", "Al": {"height_A": 0.45, "neighbours_A": {"Ru": [2.38, 2.38, 2.38, 2.39, 2.55, 2.55, 2.77, 2.8, 2.8]}, "next_atom_beyond_those_A": 3.18, "Voronoi_volume_A3": 13.2, "from_the_nearest_Ru_site_A": 1.53, "Bader_charge_e": 2.05}, "host_atoms_well_off_their_sites": 2, "over_the_lowest_form_eV": {"r²SCAN": 0.04}}, {"form": "C", "Al": {"height_A": 0.07, "neighbours_A": {"Ru": [2.32, 2.36, 2.37, 2.43, 2.46, 2.64, 2.65, 2.73, 2.88]}, "next_atom_beyond_those_A": 3.27, "Voronoi_volume_A3": 12.7, "from_the_nearest_Ru_site_A": 1.77, "Bader_charge_e": 2.06}, "over_the_lowest_form_eV": {"r²SCAN": 0.05}}, {"form": "D", "Al": {"height_A": 0.1, "neighbours_A": {"Ru": [2.35, 2.36, 2.42, 2.48, 2.5, 2.52, 2.55, 2.68, 2.76]}, "next_atom_beyond_those_A": 3.39, "Voronoi_volume_A3": 12.6, "from_the_nearest_Ru_site_A": 1.32, "Bader_charge_e": 2.09}, "host_atoms_well_off_their_sites": 1, "over_the_lowest_form_eV": {"r²SCAN": 0.27}}, {"form": "E", "Al": {"height_A": 0.75, "neighbours_A": {"Ru": [2.5, 2.54, 2.58, 2.6, 2.6, 2.66, 2.68, 2.72, 2.75, 2.8, 2.89]}, "next_atom_beyond_those_A": 3.35, "Voronoi_volume_A3": 14.0, "from_the_nearest_Ru_site_A": 0.24, "Bader_charge_e": 2.07}, "Ru_atom_farthest_off_a_site": {"height_A": 0.29, "neighbours_A": {"Ru": [2.3, 2.38, 2.44, 2.48, 2.49, 2.53, 2.56, 2.75], "Al": [2.54]}, "next_atom_beyond_those_A": 3.31, "Voronoi_volume_A3": 12.3, "from_the_nearest_Ru_site_A": 1.92}, "Al_to_that_A": 2.54, "host_atoms_well_off_their_sites": 2, "over_the_lowest_form_eV": {"r²SCAN": 0.99}}], "lowest_form_over_the_lowest_state_of_Al_here_eV": {"r²SCAN": 1.69, "PBEsol": 1.76, "RPBE": 1.58}, "main_hops": [{"hop": 1, "between_forms": ["B", "B"], "atoms_that_move_A": [["Al", 2.43], ["Ru", 1.07], ["Ru", 1.07]], "Al_at_the_top": {"height_A": 0.0, "neighbours_A": {"Ru": [2.36, 2.45, 2.45, 2.49, 2.49, 2.76, 2.76]}, "next_atom_beyond_those_A": 3.32, "Voronoi_volume_A3": 15.1, "Bader_charge_e": 1.94}, "top_over_its_two_ends_eV": {"r²SCAN": [0.53, 0.53]}, "top_over_the_lowest_form_eV": {"r²SCAN": 0.56}}, {"hop": 2, "between_forms": ["D", "E"], "atoms_that_move_A": [["Ru", 1.85], ["Al", 1.48], ["Ru", 0.96]], "Al_at_the_top": {"height_A": 0.71, "neighbours_A": {"Ru": [2.5, 2.5, 2.52, 2.53, 2.6, 2.68, 2.73, 2.77, 2.83, 2.84, 2.89]}, "next_atom_beyond_those_A": 3.34, "Voronoi_volume_A3": 14.0, "Bader_charge_e": 2.08}, "top_over_its_two_ends_eV": {"r²SCAN": [0.82, 0.11]}, "top_over_the_lowest_form_eV": {"r²SCAN": 1.09}}, {"hop": 3, "between_forms": ["C", "one that isn't listed"], "atoms_that_move_A": [["Al", 3.25], ["Ru", 1.02]], "Al_at_the_top": {"height_A": 0.4, "neighbours_A": {"Ru": [2.32, 2.34, 2.4, 2.43, 2.45, 2.46, 2.7]}, "next_atom_beyond_those_A": 3.04, "Voronoi_volume_A3": 13.5, "Bader_charge_e": 2.07}, "top_over_the_lowest_form_eV": {"r²SCAN": 1.1}}], "lowest_route_along_[1-100]": {"hops_in_a_repeat": 3, "repeat_A": {"[1-100]": 4.68, "[11-2-2]": 0.0}, "highest_hop": 1, "migration_barrier_eV": {"r²SCAN": 0.56, "PBEsol": 0.54, "RPBE": 0.47}}, "lowest_route_along_[11-2-2]": {"hops_in_a_repeat": 7, "repeat_A": {"[1-100]": 2.34, "[11-2-2]": 5.88}, "highest_hop": 3, "migration_barrier_eV": {"r²SCAN": 1.1, "PBEsol": 1.14, "RPBE": 1.0}}}], "result": {"in the perfect crystal": {"carried_in_r²SCAN_by": "Al in place of Ru, with one Ru vacancy", "activation_energy_eV": {"r²SCAN": 4.75, "PBEsol": 5.04, "RPBE": 4.43}}, "along [1-100]": {"carried_in_r²SCAN_by": "Al as an interstitial, or on a site beside an interstitial Ru atom", "activation_energy_eV": {"r²SCAN": 2.26, "PBEsol": 2.3, "RPBE": 2.05}}, "along [11-2-2]": {"carried_in_r²SCAN_by": "Al as an interstitial, or on a site beside an interstitial Ru atom", "activation_energy_eV": {"r²SCAN": 2.79, "PBEsol": 2.9, "RPBE": 2.58}}, "segregation_energy_eV_negative_if_bound": {"r²SCAN": -0.78, "PBEsol": -0.84, "RPBE": -0.75}, "easiest_top_over_the_lowest_state_in_the_perfect_crystal_eV": {"r²SCAN": 1.47, "PBEsol": 1.46, "RPBE": 1.31}, "easiest_direction_less_the_perfect_crystal_eV": {"r²SCAN": -2.5, "PBEsol": -2.74, "RPBE": -2.38}, "agreement": "The methods agree on the sign. In r²SCAN, PBEsol and RPBE the activation energy is lower along the boundary. They span 0.36 eV, or 13% of the largest.", "with_the_segregation_energy_counted": {"about": "That difference plus the segregation energy is the change in the activation energy of the flux of Al, while it's dilute and in equilibrium with the perfect crystal. A strongly bound one soon fills its sites, and then gains less.", "easiest_direction_less_the_perfect_crystal_eV": {"r²SCAN": -3.28, "PBEsol": -3.58, "RPBE": -3.12}, "agreement": "The methods agree on the sign. In r²SCAN, PBEsol and RPBE that flux has a lower activation energy along the boundary. They span 0.46 eV, or 13% of the largest."}, "log10_rates": {"about": "The common logarithm of (kT/h) exp(−E/kT), per second, with that activation energy as E. The prefactor is assumed, and entropies and correlation are left out, so it may be off by a few powers of ten.", "at_100_C": {"easiest direction": {"r²SCAN": -17.6, "PBEsol": -18.2, "RPBE": -14.8, "spread": 3.4}, "perfect crystal": {"r²SCAN": -51.3, "PBEsol": -55.2, "RPBE": -46.9, "spread": 8.3}}, "at_400_C": {"easiest direction": {"r²SCAN": -3.8, "PBEsol": -4.1, "RPBE": -2.2, "spread": 1.9}, "perfect crystal": {"r²SCAN": -22.4, "PBEsol": -24.6, "RPBE": -20.0, "spread": 4.6}}}}, "structures": {"of": "Al as an interstitial, or on a site beside an interstitial Ru atom, at the boundary, relaxed in r²SCAN", "cell_A": [[7.0255, -5.8839, 0.0], [7.0255, 5.8839, 0.0], [0.0, 0.0, 26.038]], "boundary_at_z_A": 13.02, "symbols": "Ru Ru Ru Ru Ru Ru Ru Ru Ru Ru Ru Ru Ru Ru Ru Ru Ru Ru Ru Ru Ru Ru Ru Ru Ru Ru Ru Ru Ru Ru Ru Ru Ru Ru Ru Ru Ru Ru Ru Ru Ru Ru Ru Ru Ru Ru Ru Ru Ru Ru Ru Ru Ru Ru Ru Ru Ru Ru Ru Ru Ru Ru Ru Ru Ru Ru Ru Ru Ru Ru Ru Ru Ru Ru Ru Ru Ru Ru Ru Ru Ru Ru Ru Ru Ru Ru Ru Ru Ru Ru Ru Ru Ru Ru Ru Ru Ru Ru Ru Ru Ru Ru Ru Ru Ru Ru Ru Ru Ru Ru Ru Ru Ru Ru Ru Ru Ru Ru Ru Ru Ru Ru Ru Ru Ru Ru Ru Ru Ru Ru Ru Ru Ru Ru Ru Ru Ru Ru Ru Ru Ru Ru Ru Ru Ru Ru Ru Ru Ru Ru Ru Ru Ru Ru Ru Ru Al", "lowest_form_A": [[2.34, 2.72, 0.0], [1.21, 0.24, 0.58], [-0.11, 3.74, 1.21], [3.74, 1.25, 1.69], [0.95, 1.25, 24.35], [0.11, 3.74, 24.83], [3.48, 0.24, 25.46], [7.02, 2.72, 0.0], [5.89, 0.24, 0.58], [4.57, 3.74, 1.21], [8.42, 1.25, 1.69], [5.63, 1.25, 24.35], [4.79, 3.74, 24.83], [8.16, 0.24, 25.46], [11.71, 2.72, 0.0], [10.58, 0.24, 0.58], [9.26, 3.74, 1.21], [13.1, 1.25, 1.69], [10.31, 1.25, 24.35], [9.48, 3.74, 24.83], [12.84, 0.24, 25.46], [2.17, 4.6, 2.02], [1.37, 2.13, 2.55], [-0.18, 5.56, 3.06], [-0.98, 3.11, 3.58], [-0.18, 0.62, 4.07], [1.37, 4.02, 4.52], [2.15, 1.56, 5.01], [-0.97, 4.99, 5.5], [-0.19, 2.5, 6.0], [3.7, 0.02, 6.48], [2.14, 3.43, 6.97], [1.36, 0.95, 7.45], [-0.2, 4.37, 7.94], [3.7, 1.92, 8.45], [2.16, 5.3, 8.9], [1.34, 2.82, 9.42], [2.12, 0.34, 9.85], [-0.96, 3.84, 10.39], [-0.2, 1.3, 10.97], [1.25, 4.78, 11.22], [2.14, 1.97, 11.76], [-1.12, 5.63, 12.38], [-0.02, 3.12, 12.98], [1.01, 5.55, 13.77], [2.52, 2.03, 14.27], [-1.35, 4.61, 14.73], [0.18, 1.2, 15.03], [0.98, 3.68, 15.6], [2.54, 0.26, 16.16], [3.32, 2.74, 16.66], [2.52, 5.24, 17.17], [0.98, 1.83, 17.59], [0.2, 4.3, 18.08], [3.32, 0.89, 18.59], [2.53, 3.36, 19.08], [0.98, -0.03, 19.55], [0.19, 2.45, 20.04], [0.97, 4.93, 20.54], [2.54, 1.52, 21.03], [-1.37, 3.99, 21.52], [0.18, 0.59, 21.98], [0.98, 3.09, 22.46], [0.18, 5.54, 22.97], [3.31, 2.12, 23.49], [2.51, 4.59, 24.02], [6.85, 4.6, 2.02], [6.06, 2.14, 2.54], [4.5, 5.56, 3.07], [3.71, 3.11, 3.58], [4.51, 0.63, 4.06], [6.05, 4.03, 4.52], [6.83, 1.57, 5.0], [3.71, 4.98, 5.51], [4.49, 2.5, 6.0], [8.39, 0.02, 6.48], [6.82, 3.44, 6.96], [6.04, 0.96, 7.44], [4.48, 4.39, 7.95], [8.38, 1.91, 8.39], [6.82, 5.31, 8.91], [6.02, 2.83, 9.39], [6.81, 0.42, 9.85], [3.71, 3.76, 10.4], [4.5, 1.3, 10.92], [6.05, 4.63, 11.32], [6.91, 2.15, 11.77], [3.34, 6.36, 12.82], [4.94, 2.94, 13.17], [5.68, 5.52, 13.62], [7.18, 2.1, 14.27], [3.4, 4.65, 14.88], [4.87, 1.22, 15.14], [5.69, 3.7, 15.62], [7.21, 0.28, 16.17], [8.01, 2.75, 16.66], [7.22, 5.25, 17.12], [5.66, 1.84, 17.61], [4.88, 4.31, 18.09], [8.0, 0.9, 18.59], [7.21, 3.38, 19.07], [5.66, -0.03, 19.56], [4.87, 2.45, 20.05], [5.65, 4.93, 20.54], [7.22, 1.52, 21.03], [3.31, 3.99, 21.52], [4.86, 0.59, 21.98], [5.66, 3.09, 22.46], [4.87, 5.54, 22.97], [8.0, 2.12, 23.49], [7.2, 4.59, 24.02], [11.54, 4.6, 2.02], [10.74, 2.13, 2.55], [9.18, 5.56, 3.07], [8.39, 3.11, 3.57], [9.19, 0.62, 4.06], [10.74, 4.03, 4.51], [11.51, 1.56, 5.01], [8.4, 4.98, 5.5], [9.19, 2.5, 5.98], [13.07, 0.02, 6.49], [11.52, 3.43, 6.96], [10.74, 0.96, 7.48], [9.15, 4.37, 7.94], [13.06, 1.9, 8.46], [11.51, 5.32, 8.91], [10.73, 2.84, 9.36], [11.5, 0.37, 9.98], [8.35, 3.78, 10.42], [9.18, 1.38, 10.83], [10.67, 4.71, 11.32], [11.64, 2.36, 11.77], [8.21, 5.57, 12.42], [9.36, 3.03, 12.97], [10.49, 5.52, 13.68], [11.88, 2.11, 14.24], [8.04, 4.58, 14.7], [9.55, 1.2, 15.16], [10.35, 3.69, 15.61], [11.96, 0.32, 16.18], [12.72, 2.76, 16.64], [11.89, 5.22, 17.13], [10.35, 1.83, 17.61], [9.57, 4.29, 18.09], [12.69, 0.89, 18.59], [11.9, 3.38, 19.07], [10.35, -0.03, 19.57], [9.55, 2.45, 20.05], [10.34, 4.93, 20.53], [11.9, 1.53, 21.03], [8.0, 3.99, 21.52], [9.54, 0.59, 21.98], [10.34, 3.09, 22.46], [9.55, 5.54, 22.97], [12.68, 2.12, 23.49], [11.88, 4.59, 24.02], [2.81, 4.0, 12.75]], "top_of_the_easiest_route_A": [[2.34, 2.72, 0.0], [1.21, 0.24, 0.58], [-0.11, 3.74, 1.21], [3.74, 1.25, 1.69], [0.95, 1.25, 24.35], [0.11, 3.74, 24.83], [3.48, 0.24, 25.46], [7.02, 2.72, 0.0], [5.89, 0.24, 0.58], [4.57, 3.74, 1.21], [8.42, 1.25, 1.69], [5.63, 1.25, 24.35], [4.79, 3.74, 24.83], [8.16, 0.24, 25.46], [11.71, 2.72, 0.0], [10.58, 0.24, 0.58], [9.26, 3.74, 1.21], [13.1, 1.25, 1.69], [10.31, 1.25, 24.35], [9.48, 3.74, 24.83], [12.84, 0.24, 25.46], [2.18, 4.59, 2.01], [1.39, 2.13, 2.54], [-0.16, 5.55, 3.06], [-0.94, 3.1, 3.58], [-0.14, 0.61, 4.05], [1.42, 4.01, 4.51], [2.2, 1.54, 5.0], [-0.91, 4.96, 5.5], [-0.12, 2.48, 5.98], [3.78, -0.0, 6.48], [2.22, 3.4, 6.95], [1.45, 0.92, 7.43], [-0.11, 4.34, 7.94], [3.8, 1.87, 8.38], [2.24, 5.28, 8.85], [1.47, 2.78, 9.36], [2.3, 0.31, 9.88], [-0.85, 3.71, 10.44], [-0.06, 1.19, 10.7], [1.57, 4.63, 11.19], [2.33, 2.14, 11.8], [-1.35, 6.26, 12.86], [0.0, 1.81, 13.02], [1.34, 6.26, 13.18], [2.39, 2.18, 14.25], [-1.57, 4.63, 14.84], [0.06, 1.19, 15.34], [0.84, 3.72, 15.6], [2.42, 0.33, 16.18], [3.22, 2.81, 16.65], [2.41, 5.27, 17.09], [0.89, 1.9, 17.65], [0.1, 4.34, 18.1], [3.23, 0.94, 18.6], [2.46, 3.42, 19.09], [0.91, -0.01, 19.58], [0.12, 2.48, 20.06], [0.91, 4.96, 20.54], [2.49, 1.55, 21.04], [-1.42, 4.01, 21.53], [0.14, 0.61, 21.99], [0.94, 3.1, 22.46], [0.16, 5.55, 22.98], [3.3, 2.13, 23.5], [2.5, 4.59, 24.02], [6.86, 4.59, 2.01], [6.07, 2.13, 2.54], [4.52, 5.55, 3.06], [3.74, 3.1, 3.57], [4.55, 0.6, 4.06], [6.1, 4.01, 4.51], [6.88, 1.54, 5.0], [3.77, 4.96, 5.49], [4.57, 2.47, 5.98], [8.45, -0.01, 6.47], [6.91, 3.39, 6.95], [6.13, 0.92, 7.48], [4.57, 4.35, 7.92], [8.47, 1.86, 8.43], [6.92, 5.25, 8.87], [6.14, 2.79, 9.38], [6.91, 0.34, 9.95], [3.81, 3.73, 10.4], [4.57, 1.3, 10.85], [6.12, 4.66, 11.31], [7.04, 2.26, 11.76], [3.72, 5.56, 12.24], [4.71, 3.05, 13.02], [5.68, 5.52, 13.77], [7.01, 2.26, 14.27], [3.22, 4.65, 14.63], [4.75, 1.25, 15.15], [5.52, 3.76, 15.66], [7.13, 0.34, 16.09], [7.91, 2.79, 16.66], [7.13, 5.25, 17.17], [5.57, 1.86, 17.61], [4.79, 4.33, 18.11], [7.91, 0.92, 18.56], [7.14, 3.39, 19.09], [5.6, -0.01, 19.57], [4.81, 2.48, 20.06], [5.59, 4.96, 20.54], [7.17, 1.54, 21.04], [3.27, 4.01, 21.53], [4.82, 0.6, 21.98], [5.62, 3.1, 22.46], [4.84, 5.55, 22.98], [7.98, 2.13, 23.5], [7.19, 4.59, 24.03], [11.55, 4.59, 2.02], [10.75, 2.13, 2.54], [9.21, 5.55, 3.06], [8.43, 3.1, 3.57], [9.23, 0.6, 4.05], [10.78, 4.01, 4.51], [11.56, 1.55, 5.0], [8.46, 4.96, 5.5], [9.24, 2.48, 5.98], [13.14, -0.01, 6.46], [11.58, 3.42, 6.95], [10.81, 0.93, 7.44], [9.26, 4.33, 7.93], [13.15, 1.89, 8.39], [11.64, 5.26, 8.95], [10.82, 2.8, 9.39], [11.62, 0.33, 9.86], [8.53, 3.76, 10.38], [9.3, 1.25, 10.89], [10.83, 4.65, 11.41], [11.66, 2.18, 11.8], [8.37, 5.52, 12.27], [9.34, 3.06, 13.02], [10.32, 5.56, 13.79], [11.72, 2.14, 14.24], [7.93, 4.66, 14.73], [9.48, 1.3, 15.19], [10.24, 3.73, 15.64], [11.75, 0.32, 16.16], [12.57, 2.78, 16.68], [11.8, 5.28, 17.18], [10.25, 1.87, 17.66], [9.48, 4.35, 18.11], [12.6, 0.92, 18.6], [11.82, 3.4, 19.09], [10.27, 0.0, 19.56], [9.48, 2.47, 20.06], [10.28, 4.96, 20.55], [11.85, 1.54, 21.04], [7.95, 4.01, 21.53], [9.5, 0.6, 21.98], [10.31, 3.1, 22.46], [9.53, 5.55, 22.98], [12.66, 2.13, 23.5], [11.87, 4.59, 24.02], [-0.0, 4.17, 13.02]]}, "run_times": ["search for forms and paths on the learned potential PET-MAD, 28 runs (95 to 157 atoms): 2 to 2,809 s each on 8 vCPUs (AMD EPYC, Intel Xeon).", "search for forms and paths on the learned potential PET-MAD, 2 runs (155 to 157 atoms): 2,358 to 8,320 s each on 16 vCPUs (AMD EPYC).", "force constants on the learned potential PET-MAD, from which DFT's optimiser starts, 27 runs (155 to 157 atoms): 43 to 299 s each on 8 vCPUs (AMD EPYC, Intel Xeon).", "r²SCAN relaxations of forms, paths and saddles in the DFT code, 33 runs (155 to 157 atoms): 12 to 200 s each on one H100.", "r²SCAN single point, with a search for lower electronic states, in the DFT code, 28 runs (155 to 157 atoms): 45 to 74 s each on one H100.", "PBEsol stresses of the perfect crystal, for its lattice, in the DFT code (2 atoms): 13 s on 16 vCPUs (AMD EPYC).", "PBEsol single point, with a search for lower electronic states, in the DFT code, 13 runs (155 to 157 atoms): 26 to 35 s each on one H100.", "RPBE stresses of the perfect crystal, for its lattice, in the DFT code (2 atoms): 13 s on 16 vCPUs (AMD EPYC).", "RPBE single point, with a search for lower electronic states, in the DFT code, 12 runs (155 to 157 atoms): 26 to 37 s each on one H100.", "RPBE single point, with a search for lower electronic states, in the DFT code (156 atoms): 25 s on one H200.", "r²SCAN relaxations of forms, paths and saddles in the DFT code, 12 runs (95 to 96 atoms): 205 to 770 s each on 8 vCPUs (AMD EPYC 9755, Intel Xeon Platinum 8488C).", "r²SCAN single point, with a search for lower electronic states, in the DFT code, 7 runs (95 to 96 atoms): 676 to 1,257 s each on 8 vCPUs (AMD EPYC, AMD EPYC 9755).", "PBEsol single point, with a search for lower electronic states, in the DFT code, 5 runs (95 to 96 atoms): 238 to 498 s each on 8 vCPUs (AMD EPYC, AMD EPYC 9755).", "RPBE single point, with a search for lower electronic states, in the DFT code, 5 runs (95 to 96 atoms): 251 to 616 s each on 8 vCPUs (AMD EPYC, AMD EPYC 9755)."]}